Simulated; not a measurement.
{"material": "P4₂/mnm IrO₂(100) on Pnma CaSnO₃(100)", "family": "metals on semiconductors and insulators", "design": {"substrate": "CaSnO3", "film": "IrO2", "fit": 1}, "method": "One abrupt interface between two stoichiometric slabs in vacuum, at 0 K, with the film strained to the substrate. Indices are on the axes of each space group's standard setting. Each crystal was relaxed beforehand in r²SCAN+rVV10 in VASP. The learned potential PET-MAD ranked its faces and endings, and with D3 chose the arrangement, and but for magnetic metals and some other magnets set the film's thinning and inner displacements and each slab's far face, which DFT holds as they are. r²SCAN+rVV10 in our DFT code (PAW, 480 eV, dipole correction) relaxed up to 6 Å on each side of the interface, and the same atoms of each slab alone, for up to three pairs of endings. The values are those of the pair with the highest work of separation less the cost of its two cuts, which is the potential's less what the bare slabs gain in DFT. Band edges are those of the unstrained bulk crystals in HSE06, plus any spin–orbit shift from r²SCAN in VASP, lined up by the atoms' potentials in each slab's middle, and followed to the interface along any field there.", "check_against_measurements": {"summary": "The barriers were compared with published measurements on 249 pairs, whatever face was measured and with a pair's two barriers related by its measured gap, and were 0.45 eV off for electrons and 0.53 for holes (root mean square), with the largest misses on wide gaps. Their differences between two substrates under one metal beat predicting none, though for electrons only narrowly without the gaps of over 5 eV, but those between two metals on one substrate didn't: they were 0.44 eV off against 0.38, though 70% of those measured at 0.2 eV or more had the right sign. The works were compared with those of 62 pairs, mostly from liquid drops on ceramics or glass and then raised by 28% (the median by which the solid metals' calculated surface energies exceed their liquids' measured surface tensions), and were 0.76 J/m² too high on average, most of all on nitrides, SiC and diamond, and their differences were worse than predicting none (1.04 against 0.54 J/m²). The dipole is unchecked. Where two metals' barriers were calculated to differ by 0.65 eV or more, the measured difference was typically a third of that, so a ranking of metals is the calculation's, and may not hold in real contacts. The 25 electron barriers that were calculated at 0.6 eV or less, with 1.5 eV or more for holes, were 0.5 eV too low on average. About a fifth of the library was added after this comparison: most of its magnets, ordered alloys and semimetals, every crystal of over 24 atoms, and those with Pr, Nd or a noble gas. Eleven electron barriers with those metals, seven of them Cr's, were then 0.77 eV off, or 0.43 without Cr on BN, which was 2.2 eV too low. Three more were stopped unfinished.", "properties": {"electron barrier": {"bar": "missed, with an error in a change of substrate of 0.63 eV, against a bar of 0.40 and 1.31 for predicting no change", "least_change_taken_as_resolved": "0.65 eV"}, "hole barrier": {"bar": "missed, with an error in a change of substrate of 0.80 eV, against a bar of 0.40 and 1.71 for predicting no change", "least_change_taken_as_resolved": "0.8 eV"}}, "failed": {"a barrier's change between two metals on one substrate": "an error of 0.44 eV, against a bar of 0.40 and 0.38 for predicting no change", "work of separation": "an error in a change of 1.04 J/m², against a bar of 0.45 and 0.54 for predicting no change"}}, "known_limit": "Against measurements of liquid metals on crystals with a gap, this method's works of separation did worse than predicting no change. They are those of ideal, clean faces, and can be many times the measured ones, above all on diamond, SiC and nitrides.", "warnings": ["Nothing tests how far the two crystals would react in time, or whether this interface could be grown. Other faces, endings or oxygen contents can give very different values."], "caution": "Some of these results are doubtful; see the notes after them.", "substrate": {"formula": "CaSnO3", "space_group": "Pnma", "lattice_lengths_A": [5.683, 7.885, 5.51], "face": "(100)", "cells_in_the_ending": 1, "outer_planes_before_relaxing": "O₂, CaO at 0.9 Å, Sn₂O at 1.2 Å, Ca at 1.4 Å", "on_the_relaxed_bare_face": "each element's outermost atom lies at a depth of 0.0 Å for O, 0.6 Å for Ca and 1.0 Å for Sn", "hse06_gap_eV": 4.21, "r2scan_rvv10_gap_without_spin_orbit_coupling_eV": 3.25, "spin_orbit_coupling_included": true, "bare_ionisation_energy_eV": 8.12, "bare_electron_affinity_eV": 3.91}, "film": {"formula": "IrO2", "space_group": "P4_2/mnm", "lattice_lengths_A": [4.47, 4.47, 3.159], "face": "(100)", "cells_in_the_ending": 1, "outer_planes_before_relaxing": "O, Ir at 0.9 Å, O at 1.7 Å, O at 2.2 Å", "on_the_relaxed_bare_face": "each element's outermost atom lies at a depth of 0.0 Å for O and 0.9 Å for Ir", "note": "The lattice lengths are the unstrained crystal's, and the bare levels the strained film's.", "bare_work_function_eV": 6.23}, "fit": "3 cells of IrO₂(100) on 1 of CaSnO₃(100), with [01-1] along [001], in 43.4 Å² and 124 atoms; the film is strained by +1.9% and +0.7% in the plane and −1.5% along its normal", "values": {"electron_barrier_eV": 0.7, "hole_barrier_eV": 3.5, "work_of_separation_J_per_m2": 3.11, "shortest_distance_across_A": 1.92, "interface_dipole_eV": 1.62}, "standard_errors": {}, "definitions": {"electron_barrier_eV": "The substrate's conduction edge less the Fermi level.", "hole_barrier_eV": "The Fermi level less the substrate's valence edge.", "work_of_separation_J_per_m2": "The energy to part the interface into two relaxed slabs, with the film still strained.", "shortest_distance_across_A": "The shortest distance between an atom of the substrate and one of the film.", "interface_dipole_eV": "How far joining raises the film's levels against the substrate's, from where a common vacuum level puts them."}, "search": ["the learned potential PET-MAD, with D3's dispersion, relaxed 32 placings, and has a work of separation of 2.87 J/m² for this one", "CaSnO₃ ends, before relaxing and in one cell of its face, in O₂, CaO at 0.9 Å, Sn₂O at 1.2 Å, Ca at 1.4 Å", "IrO₂ ends, before relaxing and in one cell of its face, in O, Ir at 0.9 Å, O at 1.7 Å, O at 2.2 Å"], "other_endings": [], "bonding": "shortest distance across 1.92 Å (Ir–O, the film's atom first); contacts within 1.17 times their covalent radii and 0.7 Å of both atoms' shortest: Ir–O 6.9 per nm² at 1.92–2.16 Å, O–Sn 4.6 per nm² at 2.03–2.12 Å, O–Ca 4.6 per nm² at 2.14–2.58 Å", "structure": {"cell_A": [[5.51, 0.0, 0.0], [0.0, 7.885, 0.0], [0.0, 0.0, 46.08]], "symbols": "O O Ca O Sn Sn O Ca O O O O Ca O Sn Sn O Ca O O O O Ca O Sn Sn O Ca O O O O Ca O Sn Sn O Ca O O O O Ca O Sn Sn O Ca O O O O Ca O Sn Sn O Ca O O O O Ca O Sn Sn O Ca O O O Ir O O Ir O O Ir O O Ir O O Ir O O Ir O O Ir O O Ir O O Ir O O Ir O O Ir O O Ir O O Ir O O Ir O O Ir O O Ir O O Ir O O Ir O", "substrate_atoms": 70, "positions_from_the_learned_potential_A": [[3.82, 3.8, 6.74], [3.82, 0.14, 6.74], [2.99, 5.92, 7.37], [0.67, 1.97, 7.4], [5.47, 0.09, 7.78], [5.47, 3.85, 7.78], [5.25, 5.91, 7.82], [2.87, 1.97, 7.76], [1.73, 4.33, 8.73], [1.73, 7.5, 8.73], [4.53, 3.56, 9.54], [4.53, 0.38, 9.54], [0.1, 5.91, 10.22], [2.2, 1.97, 10.25], [2.76, 0.02, 10.5], [2.76, 3.92, 10.5], [3.31, 5.91, 10.66], [5.47, 1.97, 10.89], [1.11, 4.37, 11.67], [1.12, 7.46, 11.67], [3.84, 3.52, 12.22], [3.84, 0.43, 12.22], [2.68, 5.91, 13.06], [0.57, 1.97, 13.14], [0.0, 0.0, 13.36], [0.0, 3.94, 13.36], [4.94, 5.91, 13.58], [2.83, 1.97, 13.67], [1.67, 4.37, 14.5], [1.67, 7.46, 14.5], [4.42, 3.52, 15.06], [4.42, 0.43, 15.06], [0.08, 5.91, 15.9], [2.19, 1.97, 15.99], [2.76, 0.0, 16.2], [2.76, 3.94, 16.2], [3.32, 5.91, 16.42], [5.43, 1.97, 16.51], [1.09, 4.37, 17.34], [1.09, 7.46, 17.34], [3.84, 3.52, 17.9], [3.84, 0.43, 17.9], [2.68, 5.91, 18.74], [0.57, 1.97, 18.83], [0.0, 0.0, 19.05], [0.0, 3.94, 19.05], [4.94, 5.91, 19.26], [2.83, 1.97, 19.35], [1.67, 4.37, 20.19], [1.67, 7.46, 20.19], [4.47, 3.62, 20.79], [4.46, 0.31, 20.76], [5.51, 5.87, 21.64], [2.29, 1.97, 21.55], [2.77, 0.04, 21.91], [2.75, 3.94, 21.85], [3.02, 5.94, 22.2], [5.47, 1.93, 22.08], [1.09, 3.75, 23.03], [1.33, 0.28, 23.44], [3.82, 3.6, 23.58], [4.02, 0.63, 23.45], [2.71, 5.94, 24.54], [0.03, 1.99, 25.53], [5.37, 7.84, 24.87], [5.46, 4.07, 24.66], [5.31, 5.98, 24.01], [2.46, 2.08, 24.53], [1.69, 4.35, 25.72], [3.83, 7.18, 25.95], [0.43, 1.62, 39.34], [1.8, 2.61, 38.37], [1.63, 0.77, 37.54], [0.68, 3.42, 37.04], [4.58, 2.59, 36.17], [2.96, 1.77, 35.32], [0.2, 1.78, 34.8], [1.83, 2.59, 33.95], [1.63, 0.77, 33.14], [0.71, 3.39, 32.57], [4.58, 2.59, 31.75], [2.95, 1.77, 30.92], [0.19, 1.79, 30.37], [1.82, 2.59, 29.53], [1.6, 0.77, 28.72], [0.71, 3.42, 28.14], [4.58, 2.58, 27.33], [2.94, 1.78, 26.61], [2.27, 4.25, 39.34], [3.63, 5.24, 38.37], [3.46, 3.4, 37.54], [2.52, 6.05, 37.04], [0.91, 5.22, 36.17], [4.8, 4.4, 35.32], [2.04, 4.41, 34.8], [3.66, 5.22, 33.95], [3.46, 3.4, 33.14], [2.55, 6.02, 32.57], [0.91, 5.22, 31.75], [4.79, 4.41, 30.92], [2.04, 4.41, 30.36], [3.66, 5.22, 29.52], [3.49, 3.38, 28.73], [2.54, 6.01, 28.13], [0.89, 5.22, 27.32], [4.68, 4.42, 26.5], [4.1, 6.88, 39.34], [5.47, 7.87, 38.37], [5.3, 6.03, 37.54], [4.35, 0.79, 37.04], [2.75, 7.85, 36.17], [1.13, 7.03, 35.32], [3.88, 7.03, 34.8], [5.5, 7.85, 33.95], [5.3, 6.02, 33.14], [4.38, 0.76, 32.57], [2.75, 7.84, 31.75], [1.11, 7.03, 30.93], [3.86, 7.03, 30.37], [5.5, 7.84, 29.55], [5.31, 6.04, 28.72], [4.39, 0.77, 28.19], [2.76, 7.87, 27.37], [1.19, 7.04, 26.33]], "relaxed_positions_A": [[3.82, 3.8, 6.74], [3.82, 0.14, 6.74], [2.99, 5.92, 7.37], [0.67, 1.97, 7.4], [5.47, 0.09, 7.78], [5.47, 3.85, 7.78], [5.25, 5.91, 7.82], [2.87, 1.97, 7.76], [1.73, 4.33, 8.73], [1.73, 7.5, 8.73], [4.53, 3.56, 9.54], [4.53, 0.38, 9.54], [0.1, 5.91, 10.22], [2.2, 1.97, 10.25], [2.76, 0.02, 10.5], [2.76, 3.92, 10.5], [3.31, 5.91, 10.66], [5.47, 1.97, 10.89], [1.11, 4.37, 11.67], [1.12, 7.46, 11.67], [3.84, 3.52, 12.22], [3.84, 0.43, 12.22], [2.68, 5.91, 13.06], [0.57, 1.97, 13.14], [0.0, 0.0, 13.36], [0.0, 3.94, 13.36], [4.94, 5.91, 13.58], [2.83, 1.97, 13.67], [1.67, 4.37, 14.5], [1.67, 7.46, 14.5], [4.42, 3.52, 15.06], [4.42, 0.43, 15.06], [0.08, 5.91, 15.9], [2.19, 1.97, 15.99], [2.76, 0.0, 16.2], [2.76, 3.94, 16.2], [3.32, 5.91, 16.42], [5.43, 1.97, 16.51], [1.09, 4.37, 17.34], [1.09, 7.46, 17.34], [3.84, 3.52, 17.9], [3.84, 0.43, 17.9], [2.68, 5.91, 18.74], [0.57, 1.97, 18.83], [0.0, 0.0, 19.05], [0.0, 3.94, 19.05], [4.94, 5.91, 19.26], [2.83, 1.97, 19.35], [1.67, 4.37, 20.19], [1.67, 7.46, 20.19], [4.45, 3.6, 20.77], [4.45, 0.33, 20.75], [5.52, 5.86, 21.67], [2.27, 1.97, 21.53], [2.77, 0.05, 21.92], [2.75, 3.93, 21.85], [3.03, 5.93, 22.18], [5.45, 1.92, 22.11], [1.07, 3.77, 22.99], [1.3, 0.28, 23.41], [3.83, 3.58, 23.56], [4.0, 0.62, 23.45], [2.73, 5.93, 24.55], [0.04, 1.97, 25.49], [5.37, 7.84, 24.88], [5.47, 4.07, 24.65], [5.29, 5.98, 24.01], [2.44, 2.09, 24.56], [1.71, 4.33, 25.68], [3.85, 7.16, 25.96], [0.42, 1.63, 39.32], [1.79, 2.62, 38.34], [1.62, 0.77, 37.51], [0.67, 3.43, 37.02], [4.58, 2.6, 36.15], [2.96, 1.78, 35.29], [0.2, 1.78, 34.77], [1.82, 2.6, 33.93], [1.62, 0.77, 33.11], [0.7, 3.4, 32.54], [4.58, 2.59, 31.72], [2.95, 1.78, 30.9], [0.2, 1.78, 30.36], [1.82, 2.59, 29.52], [1.59, 0.77, 28.72], [0.71, 3.41, 28.13], [4.59, 2.57, 27.33], [2.95, 1.77, 26.62], [2.26, 4.25, 39.32], [3.63, 5.25, 38.34], [3.45, 3.4, 37.51], [2.51, 6.06, 37.02], [0.9, 5.23, 36.15], [4.79, 4.41, 35.29], [2.03, 4.41, 34.77], [3.66, 5.23, 33.93], [3.46, 3.4, 33.11], [2.54, 6.03, 32.54], [0.91, 5.22, 31.72], [4.79, 4.41, 30.89], [2.04, 4.4, 30.34], [3.66, 5.22, 29.5], [3.48, 3.37, 28.72], [2.54, 6.02, 28.12], [0.89, 5.2, 27.31], [4.68, 4.41, 26.49], [4.09, 6.88, 39.32], [5.46, 7.87, 38.34], [5.29, 6.03, 37.51], [4.35, 0.8, 37.02], [2.74, 7.85, 36.15], [1.12, 7.04, 35.29], [3.87, 7.04, 34.77], [5.49, 7.86, 33.93], [5.29, 6.03, 33.11], [4.38, 0.77, 32.54], [2.74, 7.84, 31.73], [1.12, 7.03, 30.9], [3.87, 7.02, 30.35], [5.5, 7.84, 29.54], [5.31, 6.04, 28.7], [4.39, 0.76, 28.2], [2.76, 7.87, 27.38], [1.2, 7.03, 26.31]], "largest_force_eV_per_A": 0.022}, "notes_on_the_results": {"warnings": ["The joined cell has rearranged, moving an atom of O in CaSnO₃ by 2.2 Å, and another search could end elsewhere."]}, "run_times": ["structure search with the learned potential PET-MAD and D3 (124 atoms): 381 s on 16 vCPUs (AMD EPYC).", "r²SCAN+rVV10 potentials and edges of a bulk crystal in our DFT code (20 atoms): 6 s on 16 vCPUs (AMD EPYC).", "HSE06 band edges of a bulk crystal in our DFT code (20 atoms): 8 s on 60 vCPUs (AMD EPYC).", "r²SCAN+rVV10 relaxation of a slab in our DFT code, 3 runs (54 to 124 atoms): 84 to 467 s each on 16 vCPUs (Intel Xeon).", "r²SCAN+rVV10 single point of a slab in our DFT code, 3 runs (54 to 124 atoms): 108 to 350 s each on 16 vCPUs (Intel Xeon)."]}